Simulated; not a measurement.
{"formula": "Sr5As3F", "space_group": "I4/mcm", "property": "band gap", "method": {"name": "HSE06, without phonons or spin–orbit coupling, but for the values that name the coupling", "program": "dft", "known_error": "In our tests on 150 semiconductors to which it gave 1 to 4 eV, HSE06 missed the measured gap by 0.3 eV on average, and was up to about 1 eV too narrow in ionic ones."}, "notes": ["In our tests on 16 gaps under 4 eV, HSE06 with the coupling was 0.2 eV narrower than measured on average, and it can be 1 eV narrower in an ionic crystal."], "structure": {"cell": {"a": 8.471, "c": 14.182}, "sites": [["Sr", "4c", 0, 0, 0], ["Sr", "16l", 0.1532, 0.6532, 0.1377], ["As", "4a", 0, 0, 0.25], ["As", "8h", 0.3456, 0.8456, 0], ["F", "4b", 0, 0.5, 0.25]], "relaxed_in": "r²SCAN+rVV10", "starting_structure": "a guess, made by putting other elements into another crystal's structure, and relaxing or resizing it with learned potentials"}, "values": {"band_gap_eV": 1.45, "gap_type": "direct", "valence_top_at": "Γ", "conduction_bottom_at": "Γ", "least_direct_gap_eV": 1.45, "band_gap_with_spin_orbit_eV": 1.38}, "ground_state": {"method": "r²SCAN+rVV10", "program": "dft", "energy_above_hull_meV_per_atom": 0, "band_gap_eV": 1.27, "magnetic_order": "none"}, "notes_on_the_results": {"notes": ["The gap with spin–orbit coupling is HSE06's, less the 0.07 eV that the coupling takes from the gap in r²SCAN on this structure."]}, "run_times": {"this_property": ["HSE06 single point with band energies (18 atoms, 32 k-points, bands at 2 k-points): 54 s on 16 vCPUs (AMD EPYC).", "r²SCAN single point, 2 runs (18 atoms): 11 s (16 k-points) and 17 s (75 k-points) on 4 vCPUs (AMD EPYC).", "r²SCAN single point with band energies (18 atoms, 16 k-points, bands at 37 k-points): 11 s on 16 vCPUs (AMD EPYC).", "r²SCAN single point with band energies (18 atoms, 16 k-points, bands at 3 k-points): 13 s on 4 vCPUs (AMD EPYC).", "r²SCAN+SOC single point with band energies (18 atoms, 16 k-points, with a search for the band edges over many further k-points): 34 s on 16 vCPUs (AMD EPYC).", "Together these used 29 vCPU-minutes.", "Of these, the runs added for a study of the band edges with spin–orbit coupling (methods run: r²SCAN, r²SCAN+SOC) used 15 vCPU-minutes.", "A calculation may also rest on runs that weren't added for it."]}}